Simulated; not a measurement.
{"formula": "Y2Ti3Sn4", "space_group": "Pnma", "property": "orbital make-up of the electronic states", "method": {"name": "r²SCAN, with Löwdin's projections of the states", "program": "our DFT code", "known_error": "In our tests on 61 crystals, our DFT code and VASP agreed within 0.05 eV on a centre and 1 point on a share nine times in ten, but another choice of orbitals often changes a share by 10 to 60% of itself, and typically moves a centre by 0.1 eV, or by 0.3 for an early metal's d and 0.7 for a metal's p."}, "notes": ["Our DFT code projects the states on free atoms' orbitals, made orthogonal by Löwdin's method, and our own script averages over energy, so counts and shares are approximate.", "A shell's centre is the mean energy of the middle 80% of its filled states, over all its element's atoms, and its marks are the means around their 10% and 90% points. Its count includes its share of the bonds, so a formally empty shell has one too.", "Energies are from the Fermi level, and states are counted down to −17 eV. A shell may have gaps between its marks, so its centre is a mean and needn't be a level. Weight in a distant band can pull a mark far out, and the centre too.", "Densities of states are of both spins, and are converged to about 5%, except beside narrow peaks and in dips. Those at the Fermi level are averaged over about 0.1 eV, so beside a steep edge they take in its tail.", "The rest of the states lies in shells that aren't named, such as most elements' outer s, or in no orbital, as between the atoms. Most metals' empty p shells aren't projected on, so their neighbours' counts and shares take in part of that weight.", "The d shell of Y is wide enough to take in part of the neighbours' states, so its weight in the filled states and at the Fermi level can be too high.", "These states are calculated without spin–orbit coupling, which would split Sn 5p.", "The remaining notes are on the crystal's structure and ground state.", "r²SCAN can give a metal moments that are too large, or that the real one lacks, and can choose the wrong order."], "values": {"filled_shells": {"Y 4d": {"electrons_per_atom": 2.2, "centre_eV": -2.16, "lower_mark_eV": -6.6, "upper_mark_eV": -0.4}, "Ti 3d": {"electrons_per_atom": 2.9, "centre_eV": -1.35, "lower_mark_eV": -3.9, "upper_mark_eV": -0.3}, "Sn 5s": {"electrons_per_atom": 1.4, "centre_eV": -7.79, "lower_mark_eV": -9.2, "upper_mark_eV": -5.1}, "Sn 5p": {"electrons_per_atom": 3.1, "centre_eV": -2.56, "lower_mark_eV": -5.0, "upper_mark_eV": -1.0}}, "states_at_the_fermi_level_per_eV_per_atom": 0.54, "mean_states_per_eV_per_atom_in_ranges_from_the_fermi_level": {"−1.5 to 0 eV": 0.71, "−0.3 to 0 eV": 0.57, "0 to 0.3 eV": 0.48, "0 to 1.5 eV": 0.8}, "shares_at_the_fermi_level_percent": {"Ti 3d": 62, "Y 4d": 18, "Sn 5p": 14, "Sn 5s": 1, "the rest": 5}, "states_at_the_fermi_level_per_eV_per_atom_of_its_element": {"Y 4d": 0.45, "Ti 3d": 1.0, "Sn 5s": 0.012, "Sn 5p": 0.18}}, "structure": {"cell": {"a": 7.48, "b": 14.291, "c": 7.618}, "sites": [["Y", "8d", 0.0131, 0.0931, 0.1745], ["Ti", "4c", 0.1684, 0.25, 0.5142], ["Ti", "8d", 0.1551, 0.6282, 0.3397], ["Sn", "4c", 0.0368, 0.25, 0.8713], ["Sn", "4c", 0.3164, 0.25, 0.1464], ["Sn", "8d", 0.1813, 0.0441, 0.547]], "relaxed_in": "r²SCAN", "starting_structure": "a guess, made by putting other elements into another crystal's structure, and relaxing or resizing it with learned potentials"}, "ground_state": {"method": "r²SCAN", "program": "our DFT code", "energy_above_hull_meV_per_atom": 0, "magnetic_order": "ferromagnetic"}, "notes_on_the_results": {"notes": ["Within 1.5 eV of the Fermi level the density of states, per eV and atom and averaged over about 0.1 eV, is highest (1.22) at the upper end of that range. Within 1.5 eV of the Fermi level it is lowest (0.47) at +0.15 eV."]}, "run_times": {"this_property": ["Our DFT code, r²SCAN single point with density of states (36 atoms, 75 k-points, 405-point k-mesh for the density of states, spin-polarised): 38 min on 16 vCPUs (Intel Xeon)."]}}